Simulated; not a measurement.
{"formula": "Ba2YBiO6", "space_group": "C2/m", "property": "Bader charges", "method": {"name": "r²SCAN, with Bader's analysis of the density", "program": "our DFT code", "known_error": "In our tests on over 100 crystals, our DFT code's and VASP's mean charges of an element differed by 0.01 e in the median, and by about 0.3 e at most, in perchlorates, where our DFT code's match a calculation with all the electrons."}, "notes": ["A Bader charge is not an oxidation state: in a salt it's usually smaller, and in an alloy it also counts how the atoms share the space.", "Our own script averages the atoms' charges, and gives any maximum of the density on a bond between two like atoms of a non-metal or metalloid to those atoms.", "The values leave out spin–orbit coupling.", "The remaining notes are on the crystal's structure and ground state.", "The gap in r²SCAN is typically 20 to 30% too narrow, by our tests."], "structure": {"cell": {"a": 10.509, "b": 6.069, "c": 6.102, "beta": 125.39}, "sites": [["Ba", "4i", 0.2494, 0, 0.7468], ["Y", "2a", 0, 0, 0], ["Bi", "2d", 0, 0.5, 0.5], ["O", "4i", 0.2578, 0, 0.2054], ["O", "8j", 0.0277, 0.2566, 0.286]], "relaxed_in": "r²SCAN", "starting_structure": "a guess, made by putting other elements into another crystal's structure, and relaxing or resizing it with learned potentials"}, "values": {"mean_charges_e": {"Ba": 1.59, "Y": 2.21, "Bi": 2.61, "O": -1.33}, "mean_basin_volumes_Å3": {"Ba": 23.5, "Y": 11.9, "Bi": 12.1, "O": 14.6}}, "ground_state": {"method": "r²SCAN", "program": "our DFT code", "energy_above_hull_meV_per_atom": 0, "magnetic_order": "none"}, "run_times": {"this_property": ["Our DFT code, r²SCAN single point with Bader charges (10 atoms, 6×6×6 k-mesh): 21 s on 4 vCPUs (AMD EPYC)."]}}